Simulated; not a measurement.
{"series": "Paramagnetic pairs with Sr on a site of Hf in polar orthorhombic HfO₂, at the charge 0", "what_changes": "its partner (a small v is a vacancy)", "about": "These values are gathered from the members' own records, and the series may have further members that aren't given here. A pair of members is compared in the methods that have both. The methods disagree on it if two put it in opposite orders, each by more than any stated margin, and it's otherwise too close to tell if one is within that margin. Signs are counted likewise. A percentage is null where the mean size is within the margin. Agreement between methods doesn't show that they're right.", "quantities": [{"quantity": "the principal hyperfine coupling of ¹⁷⁷Hf, for the shell and along the axis where it's largest in HSE06, in MHz", "methods_and_checks": ["These are calculated by DFT in VASP, in HSE06, a dielectric-dependent PBE0, r²SCAN and PBEsol, all at HSE06's static structure, with no spin–orbit coupling. Even in the hybrids, a small isotropic part can be off by tens of per cent or more for that reason, as each record's tests on radicals show. Each cell has one k-point. For the same spin density a coupling goes as 1/S. Against measured couplings, HSE06's median error in size was 7% for nuclei other than transition-metal guests' own, which passed our check, and 39% for those, which missed it: d³ and d⁵ ions were too small, and the d⁷ and d⁸ ions of Co, Ni and Cu too large."], "members": [{"member": "F_O, S = 1/2", "note": "on site 1 of O's 2 kinds (3 Hf at a mean 2.10 Å in the crystal); its own record has a further note; never the lowest charge", "HSE06": 27.6, "DD-PBE0": 27.8, "r²SCAN": 25.9, "PBEsol": 23.2}, {"member": "H_i, S = 1/2", "note": "its own record has a further note; never the lowest charge", "HSE06": 29.4, "DD-PBE0": 29.6, "r²SCAN": 28.0, "PBEsol": 25.6}, {"member": "N_O, S = 1/2", "note": "on site 1 of O's 2 kinds (3 Hf at a mean 2.10 Å in the crystal); its own record has a further note", "HSE06": -17.4, "DD-PBE0": -16.9, "r²SCAN": -19.3, "PBEsol": -15.5}, {"member": "Sc_Hf, S = 1/2", "note": "its own record has a further note; perhaps not the lowest state", "HSE06": -22.3, "DD-PBE0": -21.6, "r²SCAN": -21.4, "PBEsol": -17.3}, {"member": "Sr_Hf, S = 1", "note": "its own record has a further note", "HSE06": 18.3, "DD-PBE0": 18.5, "r²SCAN": 17.9, "PBEsol": 16.4}, {"member": "Ta_Hf, S = 1/2", "note": "its own record has a further note; never the lowest charge", "HSE06": -27.4, "DD-PBE0": -26.2, "r²SCAN": -24.3, "PBEsol": -19.7}, {"member": "Y_Hf, S = 1/2", "note": "its own record has a further note; perhaps not the lowest state", "HSE06": -22.6, "DD-PBE0": -21.8, "r²SCAN": -21.6, "PBEsol": -17.5}], "agreement": {"margin": 1.0, "all methods": {"on_each_member's_sign": {"agree": 7, "disagree": 0}, "on_each_pair's_order": {"agree": 20, "disagree": 0, "too_close_to_tell": 1}}, "DD-PBE0 against HSE06": {"on_each_member's_sign": {"agree": 7, "disagree": 0}, "on_each_pair's_order": {"agree": 20, "disagree": 0, "too_close_to_tell": 1}, "mean_difference": 0.543, "mean_absolute_difference_as_percent_of_the_mean_size": 2.3, "mean_absolute_difference_in_changes_between_members_as_percent_of_their_mean_size": 1.5}, "r²SCAN against HSE06": {"on_each_member's_sign": {"agree": 7, "disagree": 0}, "on_each_pair's_order": {"agree": 20, "disagree": 0, "too_close_to_tell": 1}, "mean_difference": -0.0571, "mean_absolute_difference_as_percent_of_the_mean_size": 6.3, "mean_absolute_difference_in_changes_between_members_as_percent_of_their_mean_size": 7.3}, "PBEsol against HSE06": {"on_each_member's_sign": {"agree": 7, "disagree": 0}, "on_each_pair's_order": {"agree": 20, "disagree": 0, "too_close_to_tell": 1}, "mean_difference": 1.37, "mean_absolute_difference_as_percent_of_the_mean_size": 18.1, "mean_absolute_difference_in_changes_between_members_as_percent_of_their_mean_size": 19.6}}}, {"quantity": "the principal hyperfine coupling of ¹⁷O, for the shell and along the axis where it's largest in HSE06, in MHz", "methods_and_checks": ["These are calculated by DFT in VASP, in HSE06, a dielectric-dependent PBE0, r²SCAN and PBEsol, all at HSE06's static structure, with no spin–orbit coupling. Even in the hybrids, a small isotropic part can be off by tens of per cent or more for that reason, as each record's tests on radicals show. Each cell has one k-point. For the same spin density a coupling goes as 1/S. Against measured couplings, HSE06's median error in size was 7% for nuclei other than transition-metal guests' own, which passed our check, and 39% for those, which missed it: d³ and d⁵ ions were too small, and the d⁷ and d⁸ ions of Co, Ni and Cu too large."], "members": [{"member": "F_O, S = 1/2", "note": "on site 1 of O's 2 kinds (3 Hf at a mean 2.10 Å in the crystal); its own record has a further note; never the lowest charge", "HSE06": -249.0, "DD-PBE0": -242.0, "r²SCAN": -268.0, "PBEsol": -193.0}, {"member": "H_i, S = 1/2", "note": "its own record has a further note; never the lowest charge", "HSE06": -251.0, "DD-PBE0": -244.0, "r²SCAN": -270.0, "PBEsol": -196.0}, {"member": "N_O, S = 1/2", "note": "on site 1 of O's 2 kinds (3 Hf at a mean 2.10 Å in the crystal); its own record has a further note", "HSE06": -67.7, "DD-PBE0": -66.6, "r²SCAN": -76.6, "PBEsol": -59.6}, {"member": "Sc_Hf, S = 1/2", "note": "its own record has a further note; perhaps not the lowest state", "HSE06": -272.0, "DD-PBE0": -262.0, "r²SCAN": -286.0, "PBEsol": -190.0}, {"member": "Sr_Hf, S = 1", "note": "its own record has a further note", "HSE06": -128.0, "DD-PBE0": -125.0, "r²SCAN": -138.0, "PBEsol": -100.0}, {"member": "Ta_Hf, S = 1/2", "note": "its own record has a further note; never the lowest charge", "HSE06": -249.0, "DD-PBE0": -242.0, "r²SCAN": -267.0, "PBEsol": -192.0}, {"member": "Y_Hf, S = 1/2", "note": "its own record has a further note; perhaps not the lowest state", "HSE06": -269.0, "DD-PBE0": -259.0, "r²SCAN": -281.0, "PBEsol": -189.0}], "agreement": {"margin": 1.0, "all methods": {"on_each_member's_sign": {"agree": 7, "disagree": 0}, "on_each_pair's_order": {"agree": 13, "disagree": 6, "too_close_to_tell": 2}}, "DD-PBE0 against HSE06": {"on_each_member's_sign": {"agree": 7, "disagree": 0}, "on_each_pair's_order": {"agree": 20, "disagree": 0, "too_close_to_tell": 1}, "mean_difference": 6.44, "mean_absolute_difference_as_percent_of_the_mean_size": 3.0, "mean_absolute_difference_in_changes_between_members_as_percent_of_their_mean_size": 4.5}, "r²SCAN against HSE06": {"on_each_member's_sign": {"agree": 7, "disagree": 0}, "on_each_pair's_order": {"agree": 20, "disagree": 0, "too_close_to_tell": 1}, "mean_difference": -14.4, "mean_absolute_difference_as_percent_of_the_mean_size": 6.8, "mean_absolute_difference_in_changes_between_members_as_percent_of_their_mean_size": 6.1}, "PBEsol against HSE06": {"on_each_member's_sign": {"agree": 7, "disagree": 0}, "on_each_pair's_order": {"agree": 13, "disagree": 6, "too_close_to_tell": 2}, "mean_difference": 52.3, "mean_absolute_difference_as_percent_of_the_mean_size": 24.6, "mean_absolute_difference_in_changes_between_members_as_percent_of_their_mean_size": 36.5}}}]}